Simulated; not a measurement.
{"reaction": "Mo((CH3)3CN)2Cl2 + SiH3N(CH3)2 → Mo((CH3)3CN)2(N(CH3)2)Cl + SiH3Cl", "what": "Exchange of ligands in the gas: Cl on Mo changes places with N(CH3)2 on the Si of SiH3N(CH3)2.", "abbreviations": {"(CH3)3CN": "tert-butylimido, bound by N"}, "about": "One reaction of two uncharged molecules in the gas. The first is a precursor for atomic layer or chemical vapour deposition, a fragment of one or the product of its earlier exchanges, and the other a co-reactant, etchant, by-product or radical that it may meet. Such reactions run where doses overlap, and are only analogues of those on a surface. The reaction was listed by rule, so the same pair may react faster in another way, and its molecules may never have been made. Each is taken as a monomer, though some, such as BH3 and many of Al's, dimerise. Formulas show which atoms are joined, and no multiple bonds.", "method": {"program": "PySCF 2.15.1, in Gaussian basis sets with density fitting. Elements beyond Kr have scalar-relativistic core potentials, and lighter ones no relativity.", "search": "The learned potential OrbMol-v2 searched each molecule's shapes, conformers and spins. It sought the path from random guesses with the bonds half made, and by drawing the free molecules together, and followed each saddle down on both sides. Isomers of one complex are taken to interconvert freely.", "structures": "The lowest few forms of each molecule and the lowest path's saddles were relaxed in ωB97X-D3(BJ), in def2-TZVP with def2-SVP on C and H. So were that path's intermediates, and the reactants' complex and the deepest one where the potential binds them by over 34 kJ/mol, in one whole spin. That functional also gave the harmonic vibrations (by finite differences), the dipoles, the Mayer bond orders and the Hirshfeld charges, whose free atoms are spherical, spin-restricted Hartree–Fock ones.", "energies": "Single points on those structures in def2-TZVPD, with no counterpoise correction. ωB97M-V is the main method, and each molecule has the spin that is lowest in it. Open shells are unrestricted, and so is a singlet saddle, pair's complex or molecule with a partly filled d shell, where ωB97X-D3(BJ) finds that lower. Those states were tested for stability only in that functional, from which the others start. The d⁰ molecules of Cr, Ru and Os were tested too, unless a doubt says otherwise, but are taken as open shells only where all four functionals prefer that by 8 kJ/mol or more, since exact exchange favours it. Other singlet molecules are restricted and untested. r²SCAN has no exact exchange, and usually puts barriers too low. Spin–orbit coupling is left out, but for the levels of free O, OH and halogen atoms, which are from separate first-order PBE0 runs in our DFT code.", "thermal_terms": "Ideal gases at 1 bar, of rigid rotors with unscaled harmonic vibrations, each in one conformer. The entropy of modes under about 100 cm⁻¹ is damped by Grimme's formula. All the methods share these terms.", "rates": "Transition-state theory from the free reactants over each saddle, with Eckart's tunnelling. That is in series with their meeting, as hard spheres 5 Å across, and with the products' parting, by detailed balance with such a meeting (or for a single product, with its falling apart at kT/h). They're forward rates, in the limit of high pressure, with any complex in a steady state. An error of 10 kJ/mol changes one eightfold at 300 °C. The shared entropies' error can be tenfold too, and isn't in the spread."}, "known_errors": ["Against measurements on small molecules, ωB97M-V missed three of our five marks. Its reaction enthalpies are off by 7 kJ/mol on average (8%) in 27 cases with no transition metal, which passed, and by 20 (24%) in 14 with one, which missed. Its 16 rates of abstraction are off threefold on average, which passed. Its 12 other rates are off twentyfold, and their changes between like cases by 106%, which missed. The worst are its only two of transition metals: Ti(NMe2)4 with NH3 is ten million times too slow, for no known reason, and Fe(CO)4 with H2, which changes spin, 20,000 times too fast. Its 20 activation energies are off by 7 kJ/mol (42%), which missed. In that order CCSD(T), which lacks that Ti case, is off by 6%, 16%, elevenfold, eightfold and 21%. Four more cases have no calculated rate. Nearly all the rates are of silanes and germanes, and none is of Mo, W, Ru, Rh or Ir, nor of an exchange between centres, a silylation, an addition to an oxo or a transfer of O.", "In 47 random cases with a rate, most of them small, a separate search from other random starts gave one over ten times higher in 1 (2%), by 300,000 times, and over ten times lower in 2.", "DFT refines only the potential's lowest saddle for a stage, unless that fails. "], "molecules": {"Mo((CH3)3CN)2Cl2": {"spin": "singlet", "reacting_bonds": ["Mo–Cl 2.29 Å, order 0.93"], "charges_e": ["Mo +0.70"], "dipole_D": 4.98, "symmetry_number": 2}, "SiH3N(CH3)2": {"spin": "singlet", "reacting_bonds": ["Si–N 1.72 Å, order 1.11"], "charges_e": ["Si +0.34"], "dipole_D": 1.06, "symmetry_number": 1}, "Mo((CH3)3CN)2(N(CH3)2)Cl": {"spin": "singlet", "reacting_bonds": ["Mo–N 1.93 Å, order 0.91"], "charges_e": ["Mo +0.72"], "dipole_D": 4.26, "symmetry_number": 1}, "SiH3Cl": {"spin": "singlet", "reacting_bonds": ["Si–Cl 2.05 Å, order 1.13"], "charges_e": ["Si +0.34"], "dipole_D": 1.34, "symmetry_number": 3}}, "reaction_enthalpy_at_298_K_kJ_mol": {"ωB97M-V": 4.5, "PW6B95-D3(BJ)": 6.2, "PBE0-D3(BJ)": 3.7, "r²SCAN-D4": 2.4, "range": "3.8 kJ/mol, of values near zero", "signs": "agree"}, "of_which_zero_point_kJ_mol": -1.1, "reaction_entropy_at_298_K_J_mol_K": -13.7, "ωB97M-V_reaction_free_energy_at_1_bar_kJ_mol": {"100 °C": 9.9, "200 °C": 11.8, "300 °C": 13.7, "400 °C": 15.6}, "paths": [{"whole_spin": "singlet", "tries": 200, "path": "The lowest found. A lower one may exist.", "stages": [{"saddle_between": "the reactants' complex and the products' complex, by descents in DFT", "imaginary_mode_cm-1": "18i", "enthalpy_over_the_free_reactants_at_298_K_kJ_mol": {"ωB97M-V": 10.3, "PW6B95-D3(BJ)": 9.2, "PBE0-D3(BJ)": 9.8, "r²SCAN-D4": 12.5, "range": "3.3 kJ/mol, 32% of their mean size", "signs": "agree"}, "of_which_zero_point_kJ_mol": 3.3, "entropy_at_298_K_J_mol_K": -197.6, "parting": ["Mo–Cl 3.41 Å, order 0.11", "Si–N 2.92 Å, order 0.06"], "forming": ["Mo–N 1.97 Å, order 0.83", "Si–Cl 2.06 Å, order 1.08"], "charge_on_the_first_reactants_atoms_e": 0.02, "structure_Å": "Mo 0.00 0.00 0.00; C 2.17 0.45 3.33; H 2.82 0.99 4.04; H 2.63 -0.53 3.11; H 1.19 0.27 3.79; C 2.01 1.26 2.03; C 1.33 2.60 2.32; H 1.92 3.18 3.04; H 1.22 3.19 1.40; H 0.33 2.43 2.75; C 3.37 1.46 1.35; H 4.04 2.04 2.00; H 3.84 0.49 1.14; H 3.25 2.00 0.40; N 1.17 0.48 1.15; C 1.20 3.08 -1.74; H 1.61 3.17 -0.73; H 1.26 4.07 -2.23; H 1.82 2.37 -2.31; C -0.26 2.60 -1.70; C -1.12 3.55 -0.86; H -0.73 3.63 0.17; H -1.14 4.56 -1.30; H -2.16 3.17 -0.80; C -0.83 2.48 -3.12; H -0.22 1.78 -3.71; H -0.83 3.46 -3.62; H -1.86 2.10 -3.09; N -0.31 1.29 -1.09; Cl -2.04 -0.40 1.03; Cl 0.14 -2.99 1.62; C 2.20 -1.07 -1.76; H 2.91 -0.63 -1.05; H 2.08 -0.37 -2.61; H 2.64 -2.01 -2.16; N 0.93 -1.34 -1.11; C -0.06 -1.89 -2.02; H -1.06 -1.91 -1.54; H -0.14 -1.31 -2.96; H 0.18 -2.94 -2.26; Si 1.98 -3.33 0.76; H 2.81 -2.11 0.83; H 1.84 -3.87 -0.61; H 2.62 -4.37 1.60"}], "lowest_complexes_found": [{"what": "the reactants' complex", "enthalpy_over_the_free_reactants_at_298_K_kJ_mol": {"ωB97M-V": -54.0, "PW6B95-D3(BJ)": -50.1, "PBE0-D3(BJ)": -46.0, "r²SCAN-D4": -40.2, "range": "13.8 kJ/mol, 29% of their mean size", "signs": "agree"}, "entropy_at_298_K_J_mol_K": -212.7, "parting": ["Mo–Cl 2.37 Å, order 0.85", "Si–N 1.80 Å, order 0.84"], "forming": ["Mo–N 2.40 Å, order 0.34", "Si–Cl 3.00 Å, order 0.10"], "charge_on_the_first_reactants_atoms_e": -0.06}]}], "rates": {"°C": [100, 200, 300, 400], "log10_rate_constant_cm3_per_molecule_and_s": {"ωB97M-V": [-18.3, -17.9, -17.6, -17.3], "PW6B95-D3(BJ)": [-18.1, -17.7, -17.5, -17.3], "PBE0-D3(BJ)": [-18.2, -17.8, -17.5, -17.3], "r²SCAN-D4": [-18.6, -18.1, -17.8, -17.5], "range": [0.5, 0.4, 0.3, 0.2]}, "ωB97M-V_log10_chance_per_collision": [-8.7, -8.4, -8.1, -7.9], "ωB97M-V_limited_at_300_°C_by": "a saddle", "ωB97M-V_tunnelling_factor_at_the_highest_saddle": [1.0, 1.0, 1.0, 1.0]}, "run_times": ["search over shapes, conformers and spins, with the learned potential OrbMol-v2, 2 runs (31 to 39 atoms): 95 to 149 s each on 16 vCPUs (Intel Xeon).", "ωB97X-D3(BJ) relaxations and vibrations, and single points in four functionals, in PySCF (31 atoms): 3,933 s on 16 vCPUs (AMD EPYC).", "search over shapes, conformers and spins, with the learned potential OrbMol-v2, 2 runs (5 to 13 atoms): 12 to 20 s each on 4 vCPUs (AMD EPYC).", "ωB97X-D3(BJ) relaxations and vibrations, and single points in four functionals, in PySCF, 2 runs (5 to 13 atoms): 37 to 245 s each on 4 vCPUs (AMD EPYC).", "ωB97X-D3(BJ) relaxations and vibrations, and single points in four functionals, in PySCF (39 atoms): 5,830 s on 32 vCPUs (AMD EPYC).", "search for a reaction's path, with the learned potential OrbMol-v2 (44 atoms): 3,616 s on 16 vCPUs (AMD EPYC).", "ωB97X-D3(BJ) saddle search and vibrations, and single points in four functionals, in PySCF (44 atoms): 48,000 s on 32 vCPUs (Intel Xeon).", "ωB97X-D3(BJ) relaxation of a complex, its vibrations, and single points in four functionals, in PySCF (44 atoms): 24,623 s on 32 vCPUs (AMD EPYC).", "search for a reaction's path, with the learned potential OrbMol-v2 (44 atoms): 2,542 s on 32 vCPUs (AMD EPYC)."]}